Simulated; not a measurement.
{"formula": "TiO(SeO4)", "space_group": "Pnma", "property": "effective masses", "method": {"name": "r²SCAN without spin–orbit coupling or phonons, as the bare bands' conductivity masses, averaged over each edge's carriers at 300 K", "program": "The DFT code and BoltzTraP2 26.3.1", "known_error": "In our tests against HSE06 with spin–orbit coupling, r²SCAN's mean masses were 8% off for the electrons of 12 semiconductors and 13% off for the holes of nine, which were mostly too light."}, "notes": ["A carrier's mass is the harmonic mean over directions.", "The distance to the next band is the least at one k-point, among the states within 0.1 eV of the edge.", "Values are capped at 50 mₑ. A heavier mass is only rough, and the interpolation's noise can make it far too light.", "Coordinates of k are in the reciprocal axes of the conventional cell.", "The remaining notes are on the crystal's structure and ground state.", "The gap in r²SCAN is typically 20 to 30% too narrow, by our tests."], "caution": "The crystal's structure or ground state is in some doubt; see the notes after the results.", "values": {"electron_mass_mₑ": 1.2, "electron_masses_by_direction_mₑ": {"along b": 0.4, "along c": 12, "along a": "over 50"}, "electron_density_of_states_mass_mₑ": 5.6, "effective_density_of_conduction_states_at_300_K_per_cm3": 3.3e+20, "conduction_bottom_at": "near k = (0.3, 0, 0)", "distance_to_the_next_conduction_band_eV": 0.0, "hole_mass_mₑ": 2.0, "hole_masses_by_direction_mₑ": {"along b": 0.73, "along c": 12, "along a": 22}, "hole_density_of_states_mass_mₑ": 6.4, "effective_density_of_valence_states_at_300_K_per_cm3": 4.1e+20, "valence_top_at": "zone-boundary point k = (0.5, 0, 0.5)", "distance_to_the_next_valence_band_eV": 0.0}, "structure": {"cell": {"a": 11.47, "b": 5.398, "c": 6.745}, "sites": [["Ti", "4c", 0.0528, 0.25, 0.1485], ["Se", "4c", 0.3455, 0.25, 0.977], ["O", "4a", 0, 0, 0], ["O", "4c", 0.2037, 0.25, 0.0048], ["O", "4c", 0.4019, 0.25, 0.2004], ["O", "8d", 0.119, 0.0025, 0.3605]], "relaxed_in": "r²SCAN", "starting_structure": "a guess, made by putting other elements into another crystal's structure, and relaxing or resizing it with learned potentials"}, "ground_state": {"method": "r²SCAN", "program": "dft", "energy_above_hull_meV_per_atom": 38, "magnetic_order": "none"}, "notes_on_the_results": {"notes": ["The conduction band comes within 0.02 eV of its bottom at Γ too.", "Electrons, whose edge lies at a point near k = (0.3, 0, 0): 0.40 mₑ along b, 11.8 along c and 57 along a, with a harmonic mean of 1.15. Their band comes within 0.02 eV of that edge at Γ, where the gap counts as direct. Their density-of-states mass, with all bands and valleys, is 5.62 mₑ. At the edge's own wavevector, the next band lies 0.01 eV higher. Among the states within 0.1 eV of the edge, that vertical distance falls to zero.", "The valence band comes within 0.02 eV of its top at Γ too.", "Two bands meet at the valence top, to within 5 meV.", "The remaining notes are on the crystal's structure and ground state.", "Another structure of this formula, one built by analogy with a form of TiSO₅, in space group C2/c, lies 19 meV per atom below the crystal."]}, "run_times": {"this_property": ["r²SCAN single point with band energies, 5 runs (28 atoms, 24 k-points): from 12 s (bands at 30 k-points) to 42 s (bands at 320 k-points) on 16 vCPUs (AMD EPYC), summing to 2.3 min.", "r²SCAN single point with band energies (28 atoms, 24 k-points, bands at 1 k-point): 14 s on 4 vCPUs (AMD EPYC).", "BoltzTraP2, band interpolation and Boltzmann transport (28 atoms, 10 bands, 349 irreducible k-points): 4 s on 4 vCPUs (AMD EPYC).", "Together these used 38 vCPU-minutes."]}}